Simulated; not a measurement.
{"material": "perovskite YScO₃, stress-free", "wanted": "its energy against competing phases", "series": ["perovskite AScO₃, stress-free: A changes", "perovskite YMO₃, stress-free: M changes"], "method": "Plane-wave PAW DFT in VASP 6.6.1 (a patched build, r10), at 0 K and without spin, in a neutral periodic cell, Y₄Sc₄O₁₂. It has a cutoff of 600 eV, mostly the GW potentials, a correction for Pulay stress, and 16 k-points, moved a quarter of a step off Γ. The learned potential PET-MAD searched for distortions from 34 shaken starts, and PBEsol relaxed its lowest minimum. Each functional relaxed the atoms and the lattice itself, and went on downhill wherever a vibration at Γ was unstable, alone or with a strain, whose stiffness was taken from the learned potential. So only distortions with this cell's period were tried. Each other phase has its own search and relaxations, in a cell and on a k-mesh of its own. The ilmenite-type and 4H hexagonal cells had no test of their vibrations in DFT. HSE06's energies are for the r²SCAN+rVV10 structures, as PBEsol's on a fine k-mesh plus the hybrid's change from it on a coarse one.", "definitions": "A formula unit is that of the undoped host, YScO₃, with its share of any added or missing atoms. Energies have no zero-point or thermal part, and no surfaces. A cell's framework is the bonds of the cations on Sc's sites, up to 1.3 times each one's mean length. The cell counts as its phase while it keeps most of the ideal framework's bonds, gains few others, and keeps roughly its shape, so it may be tilted, distorted, or rebuilt around a dopant. Coordinations are Hoppe's effective ones.", "known_errors": ["These energies have no check against measurements for such oxides.", "In four cases, finer k-meshes moved these energies by up to 1.5 meV per formula unit (6% of that difference), and HSE06's by up to 4 meV (1% of that one).", "The learned potential slightly favours polar forms. Of the first 135 cells that were searched again from another seed, two ended lower, by 1 and 4 meV per formula unit. "], "doubts": ["Some of these results are doubtful; see the notes after them."], "the ilmenite-type phase's energy over the perovskite one's, in meV per formula unit": {"r²SCAN+rVV10": 271.7, "PBEsol": 216.2, "LDA": 272.3, "HSE06": 170.2, "methods_agree_on_the_sign": "yes"}, "the 4H hexagonal phase's energy over the perovskite one's, in meV per formula unit": {"r²SCAN+rVV10": 498.0, "PBEsol": 432.9, "LDA": 501.4, "HSE06": 393.7, "methods_agree_on_the_sign": "yes"}, "each_phase_in_r²SCAN+rVV10": {"perovskite": {"space_group": "Pnma", "a_b_c_A": [3.931, 3.931, 3.939], "volume_per_formula_unit_A3": 60.78, "mean_bond_A_and_coordination": {"Y": [2.326, 5.9], "Sc": [2.094, 6.0]}, "framework's_bonds": {"ideal": 24, "lost": 0, "new": 0}, "largest_shift_from_an_ideal_site_A": 0.77, "HSE06_gap_eV": 6.36}, "ilmenite-type": {"space_group": "R-3", "a_b_c_A": [5.532, 5.532, 14.653], "volume_per_formula_unit_A3": 64.73, "mean_bond_A_and_coordination": {"Y": [2.267, 5.8], "Sc": [2.126, 5.9]}, "framework's_bonds": {"ideal": 12, "lost": 0, "new": 0}, "largest_shift_from_an_ideal_site_A": 0.14, "HSE06_gap_eV": 6.32}, "4H hexagonal": {"space_group": "P31c", "a_b_c_A": [5.523, 5.523, 9.99], "volume_per_formula_unit_A3": 65.98, "mean_bond_A_and_coordination": {"Y": [2.29, 5.7], "Sc": [2.1, 5.7]}, "framework's_bonds": {"ideal": 24, "lost": 0, "new": 0}, "largest_shift_from_an_ideal_site_A": 1.16, "HSE06_gap_eV": 5.72}}, "notes_on_the_results": {"doubts": ["From some starts the learned potential relaxed the 4H hexagonal cell into another structure, which it put about 215 meV per formula unit lower, so that cell is probably only metastable."]}, "run_times": ["a search with the learned potential PET-MAD, 3 runs (10 to 20 atoms): 30 to 174 s each on 16 vCPUs (AMD EPYC, Intel Xeon).", "PBEsol permittivity and Born charges by perturbation theory in Quantum ESPRESSO (20 atoms): 1,253 s on 16 vCPUs (AMD EPYC).", "PBEsol forces on displaced atoms in Quantum ESPRESSO, 3 runs (20 atoms): 268 to 311 s each on 16 vCPUs (AMD EPYC).", "a relaxation with the learned potential PET-MAD (20 atoms): 47 s on 8 vCPUs (AMD EPYC)."]}